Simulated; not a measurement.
{"series": "Guests on sites of N at the I2 stacking fault on (0 0 0 1) in wurtzite GaN", "what_changes": "the guest", "about": "These values are gathered from the members' own records, and the series may have further members that aren't given here. A pair of members is compared in the methods that have both. The methods disagree on it if two put it in opposite orders, each by more than any stated margin, and it's otherwise too close to tell if one is within that margin. Signs are counted likewise. A percentage is null where the mean size is within the margin. Agreement between methods doesn't show that they're right.", "quantities": [{"quantity": "the segregation energy on the site nearest the fault's middle, in eV", "methods_and_checks": [{"for": ["a vacancy of N, at a charge of +1", "O on a site of N, at a charge of +1", "S on a site of N, at a charge of +1", "Se on a site of N, at a charge of +1", "Te on a site of N, at a charge of +1"], "about": "Each energy is against a site far from the fault, and is negative where the fault binds the guest. The fault is polar: in r²SCAN an electron's potential energy steps by −0.191 eV across it, as the height rises towards the cation face. So a positive guest lies 0.191 eV higher anywhere above the fault, until free carriers screen the step. Its energies are shifted to count from the crystal on the other side, with the repeated cell's own field taken out. Every method takes r²SCAN's step, so they agree more than they otherwise would. r²SCAN relaxed a member in the DFT code, with plane waves and PAW, and any other functional is a single point on that structure, scaled to its own volume but for HSE06 and TASK. No segregation energy has been checked against a measurement."}, {"for": ["Si on a site of N, at a charge of −1", "Ge on a site of N, at a charge of −1", "Sn on a site of N, at a charge of −1"], "about": "Each energy is against a site far from the fault, and is negative where the fault binds the guest. The fault is polar: in r²SCAN an electron's potential energy steps by −0.191 eV across it, as the height rises towards the cation face. So a negative guest lies 0.191 eV higher anywhere below the fault, until free carriers screen the step. Its energies are shifted to count from the crystal on the other side, with the repeated cell's own field taken out. Every method takes r²SCAN's step, so they agree more than they otherwise would. r²SCAN relaxed a member in the DFT code, with plane waves and PAW, and any other functional is a single point on that structure, scaled to its own volume but for HSE06 and TASK. No segregation energy has been checked against a measurement."}, {"for": ["P on a site of N, neutral", "As on a site of N, neutral", "Sb on a site of N, neutral", "Bi on a site of N, neutral"], "about": "Each energy is against a site far from the fault, and is negative where the fault binds the guest. r²SCAN relaxed a member in the DFT code, with plane waves and PAW, and any other functional is a single point on that structure, scaled to its own volume but for HSE06 and TASK. No segregation energy has been checked against a measurement."}], "members": [{"member": "a vacancy of N, at a charge of +1", "r2SCAN": 0.049, "HSE06": 0.044, "PBEsol": 0.054}, {"member": "O on a site of N, at a charge of +1", "r2SCAN": 0.084, "HSE06": 0.079, "PBEsol": 0.084}, {"member": "Si on a site of N, at a charge of −1", "r2SCAN": -0.036, "HSE06": -0.055, "PBEsol": -0.011}, {"member": "P on a site of N, neutral", "r2SCAN": -0.094, "HSE06": -0.111, "PBEsol": -0.074}, {"member": "S on a site of N, at a charge of +1", "r2SCAN": 0.013, "HSE06": -0.004, "PBEsol": 0.029}, {"member": "Ge on a site of N, at a charge of −1", "r2SCAN": -0.023, "HSE06": -0.044, "PBEsol": -0.001}, {"member": "As on a site of N, neutral", "r2SCAN": -0.104, "HSE06": -0.124, "PBEsol": -0.082}, {"member": "Se on a site of N, at a charge of +1", "r2SCAN": -0.004, "HSE06": -0.025, "PBEsol": 0.016}, {"member": "Sn on a site of N, at a charge of −1", "r2SCAN": -0.054, "HSE06": -0.083, "PBEsol": -0.025}, {"member": "Sb on a site of N, neutral", "r2SCAN": -0.138, "HSE06": -0.166, "PBEsol": -0.108}, {"member": "Te on a site of N, at a charge of +1", "r2SCAN": -0.034, "HSE06": -0.06, "PBEsol": -0.005}, {"member": "Bi on a site of N, neutral", "r2SCAN": -0.129, "HSE06": -0.158, "PBEsol": -0.1}], "agreement": {"margin": 0.01, "all methods": {"on_each_member's_sign": {"agree": 8, "disagree": 1, "too_close_to_tell": 3}, "on_each_pair's_order": {"agree": 61, "disagree": 0, "too_close_to_tell": 5}}, "HSE06 against r2SCAN": {"on_each_member's_sign": {"agree": 10, "disagree": 0, "too_close_to_tell": 2}, "on_each_pair's_order": {"agree": 63, "disagree": 0, "too_close_to_tell": 3}, "mean_difference": -0.0198, "mean_absolute_difference_as_percent_of_the_mean_size": 31.1, "mean_absolute_difference_in_changes_between_members_as_percent_of_their_mean_size": 11.3}, "PBEsol against r2SCAN": {"on_each_member's_sign": {"agree": 9, "disagree": 0, "too_close_to_tell": 3}, "on_each_pair's_order": {"agree": 61, "disagree": 0, "too_close_to_tell": 5}, "mean_difference": 0.0206, "mean_absolute_difference_as_percent_of_the_mean_size": 32.4, "mean_absolute_difference_in_changes_between_members_as_percent_of_their_mean_size": 12.9}}}, {"quantity": "the segregation energy on the next site, 2.3 Å from the fault's middle, in eV", "methods_and_checks": [{"for": ["a vacancy of N, at a charge of +1", "O on a site of N, at a charge of +1", "S on a site of N, at a charge of +1", "Se on a site of N, at a charge of +1", "Te on a site of N, at a charge of +1"], "about": "Each energy is against a site far from the fault, and is negative where the fault binds the guest. The fault is polar: in r²SCAN an electron's potential energy steps by −0.191 eV across it, as the height rises towards the cation face. So a positive guest lies 0.191 eV higher anywhere above the fault, until free carriers screen the step. Its energies are shifted to count from the crystal on the other side, with the repeated cell's own field taken out. Every method takes r²SCAN's step, so they agree more than they otherwise would. r²SCAN relaxed a member in the DFT code, with plane waves and PAW, and any other functional is a single point on that structure, scaled to its own volume but for HSE06 and TASK. No segregation energy has been checked against a measurement."}, {"for": ["Si on a site of N, at a charge of −1", "Ge on a site of N, at a charge of −1", "Sn on a site of N, at a charge of −1"], "about": "Each energy is against a site far from the fault, and is negative where the fault binds the guest. The fault is polar: in r²SCAN an electron's potential energy steps by −0.191 eV across it, as the height rises towards the cation face. So a negative guest lies 0.191 eV higher anywhere below the fault, until free carriers screen the step. Its energies are shifted to count from the crystal on the other side, with the repeated cell's own field taken out. Every method takes r²SCAN's step, so they agree more than they otherwise would. r²SCAN relaxed a member in the DFT code, with plane waves and PAW, and any other functional is a single point on that structure, scaled to its own volume but for HSE06 and TASK. No segregation energy has been checked against a measurement."}, {"for": ["P on a site of N, neutral", "As on a site of N, neutral", "Sb on a site of N, neutral", "Bi on a site of N, neutral"], "about": "Each energy is against a site far from the fault, and is negative where the fault binds the guest. r²SCAN relaxed a member in the DFT code, with plane waves and PAW, and any other functional is a single point on that structure, scaled to its own volume but for HSE06 and TASK. No segregation energy has been checked against a measurement."}], "members": [{"member": "a vacancy of N, at a charge of +1", "r2SCAN": 0.125, "HSE06": 0.132, "PBEsol": 0.124}, {"member": "O on a site of N, at a charge of +1", "r2SCAN": 0.179, "HSE06": 0.182, "PBEsol": 0.174}, {"member": "Si on a site of N, at a charge of −1", "r2SCAN": -0.063, "HSE06": -0.079, "PBEsol": -0.043}, {"member": "P on a site of N, neutral", "r2SCAN": -0.051, "HSE06": -0.061, "PBEsol": -0.04}, {"member": "S on a site of N, at a charge of +1", "r2SCAN": 0.151, "HSE06": 0.146, "PBEsol": 0.154}, {"member": "Ge on a site of N, at a charge of −1", "r2SCAN": -0.049, "HSE06": -0.067, "PBEsol": -0.031}, {"member": "As on a site of N, neutral", "r2SCAN": -0.047, "HSE06": -0.059, "PBEsol": -0.035}, {"member": "Se on a site of N, at a charge of +1", "r2SCAN": 0.156, "HSE06": 0.15, "PBEsol": 0.16}, {"member": "Sn on a site of N, at a charge of −1", "r2SCAN": -0.036, "HSE06": -0.055, "PBEsol": -0.014}, {"member": "Sb on a site of N, neutral", "r2SCAN": -0.036, "HSE06": -0.049, "PBEsol": -0.02}, {"member": "Te on a site of N, at a charge of +1", "r2SCAN": 0.179, "HSE06": 0.172, "PBEsol": 0.186}, {"member": "Bi on a site of N, neutral", "r2SCAN": -0.009, "HSE06": -0.023, "PBEsol": 0.006}], "agreement": {"margin": 0.01, "all methods": {"on_each_member's_sign": {"agree": 11, "disagree": 0, "too_close_to_tell": 1}, "on_each_pair's_order": {"agree": 55, "disagree": 0, "too_close_to_tell": 11}}, "HSE06 against r2SCAN": {"on_each_member's_sign": {"agree": 11, "disagree": 0, "too_close_to_tell": 1}, "on_each_pair's_order": {"agree": 57, "disagree": 0, "too_close_to_tell": 9}, "mean_difference": -0.00917, "mean_absolute_difference_as_percent_of_the_mean_size": 12.0, "mean_absolute_difference_in_changes_between_members_as_percent_of_their_mean_size": 8.0}, "PBEsol against r2SCAN": {"on_each_member's_sign": {"agree": 11, "disagree": 0, "too_close_to_tell": 1}, "on_each_pair's_order": {"agree": 58, "disagree": 0, "too_close_to_tell": 8}, "mean_difference": 0.0102, "mean_absolute_difference_as_percent_of_the_mean_size": 12.4, "mean_absolute_difference_in_changes_between_members_as_percent_of_their_mean_size": 8.8}}}]}